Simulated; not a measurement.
{"material": "Fm-3m Ir(100) on Pna2₁ CdP₂(100)", "family": "metals on semiconductors and insulators", "design": {"substrate": "CdP2", "film": "Ir", "fit": 1}, "method": "One abrupt interface between two stoichiometric slabs in vacuum, at 0 K, with the film strained to the substrate. Indices are on the axes of each space group's standard setting. Each crystal was relaxed beforehand in r²SCAN+rVV10 in VASP. The learned potential PET-MAD ranked its faces and endings, and with D3 chose the arrangement, and but for magnetic metals and some other magnets set the film's thinning and inner displacements and each slab's far face, which DFT holds as they are. r²SCAN+rVV10 in our DFT code (PAW, 480 eV, dipole correction) relaxed up to 6 Å on each side of the interface, and the same atoms of each slab alone, for up to three pairs of endings. The values are those of the pair with the highest work of separation less the cost of its two cuts, which is the potential's less what the bare slabs gain in DFT. Band edges are those of the unstrained bulk crystals in HSE06, plus any spin–orbit shift from r²SCAN in VASP, lined up by the atoms' potentials in each slab's middle, and followed to the interface along any field there.", "check_against_measurements": {"summary": "The barriers were compared with published measurements on 249 pairs, whatever face was measured and with a pair's two barriers related by its measured gap, and were 0.45 eV off for electrons and 0.53 for holes (root mean square), with the largest misses on wide gaps. Their differences between two substrates under one metal beat predicting none, though for electrons only narrowly without the gaps of over 5 eV, but those between two metals on one substrate didn't: they were 0.44 eV off against 0.38, though 70% of those measured at 0.2 eV or more had the right sign. The works were compared with those of 62 pairs, mostly from liquid drops on ceramics or glass and then raised by 28% (the median by which the solid metals' calculated surface energies exceed their liquids' measured surface tensions), and were 0.76 J/m² too high on average, most of all on nitrides, SiC and diamond, and their differences were worse than predicting none (1.04 against 0.54 J/m²). The dipole is unchecked. Where two metals' barriers were calculated to differ by 0.65 eV or more, the measured difference was typically a third of that, so a ranking of metals is the calculation's, and may not hold in real contacts. The 25 electron barriers that were calculated at 0.6 eV or less, with 1.5 eV or more for holes, were 0.5 eV too low on average. About a fifth of the library was added after this comparison: most of its magnets, ordered alloys and semimetals, every crystal of over 24 atoms, and those with Pr, Nd or a noble gas. Eleven electron barriers with those metals, seven of them Cr's, were then 0.77 eV off, or 0.43 without Cr on BN, which was 2.2 eV too low. Three more were stopped unfinished.", "properties": {"electron barrier": {"bar": "missed, with an error in a change of substrate of 0.63 eV, against a bar of 0.40 and 1.31 for predicting no change", "least_change_taken_as_resolved": "0.65 eV"}, "hole barrier": {"bar": "missed, with an error in a change of substrate of 0.80 eV, against a bar of 0.40 and 1.71 for predicting no change", "least_change_taken_as_resolved": "0.8 eV"}}, "failed": {"a barrier's change between two metals on one substrate": "an error of 0.44 eV, against a bar of 0.40 and 0.38 for predicting no change", "work of separation": "an error in a change of 1.04 J/m², against a bar of 0.45 and 0.54 for predicting no change"}}, "known_limit": "Against measurements of liquid metals on crystals with a gap, this method's works of separation did worse than predicting no change. They are those of ideal, clean faces, and can be many times the measured ones, above all on diamond, SiC and nitrides.", "warnings": ["Nothing tests how far the two crystals would react in time, or whether this interface could be grown. Other faces, endings or oxygen contents can give very different values."], "substrate": {"formula": "CdP2", "space_group": "Pna2_1", "lattice_lengths_A": [9.919, 5.402, 5.17], "face": "(100)", "cells_in_the_ending": 1, "outer_planes_before_relaxing": "Cd, P at 0.3 Å, P₂ at 1.5 Å, P at 2.7 Å", "on_the_relaxed_bare_face": "each element's outermost atom lies at a depth of 0.0 Å for P and 0.3 Å for Cd", "hse06_gap_eV": 2.12, "r2scan_rvv10_gap_without_spin_orbit_coupling_eV": 1.6, "spin_orbit_coupling_included": true, "bare_ionisation_energy_eV": 5.06, "bare_electron_affinity_eV": 2.94}, "film": {"formula": "Ir", "space_group": "Fm-3m", "lattice_lengths_A": [3.833, 3.833, 3.833], "face": "(100)", "cells_in_the_ending": 1, "outer_planes_before_relaxing": "Ir, Ir at 1.9 Å", "note": "The lattice lengths are the unstrained crystal's, and the bare levels the strained film's.", "bare_work_function_eV": 5.76}, "fit": "4 cells of Ir(100) on 1 of CdP₂(100), with [01-1] along [001], in 27.9 Å² and 52 atoms; the film is strained by −0.3% and −4.6% in the plane and +1.8% along its normal", "values": {"electron_barrier_eV": 1.09, "hole_barrier_eV": 1.03, "work_of_separation_J_per_m2": 2.73, "shortest_distance_across_A": 2.36, "interface_dipole_eV": 1.73}, "standard_errors": {}, "definitions": {"electron_barrier_eV": "The substrate's conduction edge less the Fermi level.", "hole_barrier_eV": "The Fermi level less the substrate's valence edge.", "work_of_separation_J_per_m2": "The energy to part the interface into two relaxed slabs, with the film still strained.", "shortest_distance_across_A": "The shortest distance between an atom of the substrate and one of the film.", "interface_dipole_eV": "How far joining raises the film's levels against the substrate's, from where a common vacuum level puts them."}, "search": ["the learned potential PET-MAD, with D3's dispersion, relaxed 32 placings, and has a work of separation of 2.59 J/m² for this one", "CdP₂ ends, before relaxing and in one cell of its face, in Cd, P at 0.3 Å, P₂ at 1.5 Å, P at 2.7 Å"], "other_endings": [], "bonding": "shortest distance across 2.36 Å (Ir–P, the film's atom first); contacts within 1.17 times their covalent radii and 0.7 Å of both atoms' shortest: Ir–P 14.3 per nm² at 2.36–2.55 Å, Ir–Cd 14.3 per nm² at 2.72–2.82 Å", "structure": {"cell_A": [[5.17, 0.0, 0.0], [0.0, 5.402, 0.0], [0.0, 0.0, 44.8]], "symbols": "Cd P P P P Cd Cd P P P P Cd Cd P P P P Cd Cd P P P P Cd Ir Ir Ir Ir Ir Ir Ir Ir Ir Ir Ir Ir Ir Ir Ir Ir Ir Ir Ir Ir Ir Ir Ir Ir Ir Ir Ir Ir", "substrate_atoms": 24, "positions_from_the_learned_potential_A": [[2.79, 0.64, 7.16], [4.52, 2.5, 6.87], [3.41, 3.84, 8.16], [0.71, 1.5, 8.32], [1.79, 3.02, 9.42], [0.01, 4.85, 9.76], [2.59, 2.16, 11.66], [4.38, 0.32, 11.99], [3.36, 4.18, 13.11], [0.77, 1.23, 13.24], [1.79, 5.08, 14.36], [0.0, 3.24, 14.7], [2.59, 0.54, 16.62], [4.38, 2.38, 16.95], [3.36, 3.93, 18.07], [0.77, 1.48, 18.2], [1.79, 3.02, 19.32], [0.0, 4.86, 19.66], [2.63, 2.17, 21.54], [4.41, 0.32, 21.91], [3.13, 4.35, 22.97], [0.85, 1.22, 23.11], [2.02, 0.05, 24.73], [4.67, 2.92, 24.25], [3.33, 4.16, 37.93], [4.62, 2.81, 36.05], [3.33, 4.16, 34.1], [4.62, 2.81, 32.14], [3.33, 4.16, 30.17], [4.62, 2.8, 28.24], [3.36, 4.12, 26.36], [0.75, 4.16, 37.93], [2.04, 2.81, 36.05], [0.74, 4.16, 34.1], [2.04, 2.81, 32.14], [0.75, 4.16, 30.18], [2.04, 2.8, 28.22], [0.77, 4.2, 26.28], [3.33, 1.45, 37.93], [4.62, 0.11, 36.05], [3.33, 1.46, 34.1], [4.62, 0.11, 32.14], [3.33, 1.46, 30.19], [4.62, 0.11, 28.23], [3.31, 1.41, 26.23], [0.75, 1.45, 37.93], [2.04, 0.11, 36.05], [0.74, 1.46, 34.1], [2.04, 0.11, 32.14], [0.74, 1.46, 30.18], [2.04, 0.11, 28.24], [0.72, 1.49, 26.35]], "relaxed_positions_A": [[2.79, 0.64, 7.16], [4.52, 2.5, 6.87], [3.41, 3.84, 8.16], [0.71, 1.5, 8.32], [1.79, 3.02, 9.42], [0.01, 4.85, 9.76], [2.59, 2.16, 11.66], [4.38, 0.32, 11.99], [3.36, 4.18, 13.11], [0.77, 1.23, 13.24], [1.79, 5.08, 14.36], [0.0, 3.24, 14.7], [2.59, 0.54, 16.62], [4.38, 2.38, 16.95], [3.36, 3.93, 18.07], [0.77, 1.48, 18.2], [1.79, 3.02, 19.32], [0.0, 4.86, 19.66], [2.64, 2.16, 21.54], [4.43, 0.31, 21.93], [3.12, 4.35, 22.97], [0.85, 1.24, 23.12], [2.01, 0.07, 24.73], [4.64, 2.91, 24.3], [3.32, 4.16, 37.98], [4.61, 2.81, 36.1], [3.32, 4.17, 34.15], [4.61, 2.82, 32.19], [3.32, 4.17, 30.23], [4.61, 2.81, 28.26], [3.34, 4.14, 26.4], [0.74, 4.16, 37.98], [2.03, 2.81, 36.1], [0.73, 4.17, 34.15], [2.02, 2.82, 32.19], [0.73, 4.17, 30.22], [2.03, 2.81, 28.26], [0.77, 4.22, 26.3], [3.32, 1.46, 37.98], [4.61, 0.11, 36.1], [3.32, 1.46, 34.15], [4.61, 0.12, 32.19], [3.32, 1.47, 30.22], [4.61, 0.12, 28.27], [3.28, 1.4, 26.25], [0.74, 1.46, 37.98], [2.03, 0.11, 36.1], [0.73, 1.46, 34.15], [2.02, 0.12, 32.19], [0.73, 1.47, 30.23], [2.03, 0.12, 28.28], [0.71, 1.49, 26.39]], "largest_force_eV_per_A": 0.019}, "run_times": ["structure search with the learned potential PET-MAD and D3 (52 atoms): 99 s on 16 vCPUs (AMD EPYC).", "r²SCAN+rVV10 potentials and edges of a bulk crystal in our DFT code (12 atoms): 7 s on 16 vCPUs (AMD EPYC).", "HSE06 band edges of a bulk crystal in our DFT code (12 atoms): 13 s on 16 vCPUs (AMD EPYC).", "r²SCAN+rVV10 relaxation of a slab in our DFT code, 3 runs (24 to 52 atoms): 22 to 145 s each on 16 vCPUs (AMD EPYC).", "r²SCAN+rVV10 single point of a slab in our DFT code, 3 runs (24 to 52 atoms): 14 to 98 s each on 16 vCPUs (AMD EPYC, Intel Xeon)."]}